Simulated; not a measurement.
{"title": "Diffusion of Sb through V₂AlC, as an interstitial", "series": ["Guests in V₂AlC, between the sites", "Sb in conducting carbides, between the sites"], "method": "Plane-wave PAW DFT in our DFT code, in a neutral periodic cell of the ideal crystal, of fixed size, at 0 K, with no zero-point energy or spin–orbit coupling. The learned potential PET-OMat-S 1.0 proposed starting structures, and gives none of the values. r²SCAN relaxed them with quicker settings: a 2×2×2 k-mesh, a smearing of 0.2 eV, coarser grids, larger cores for a host's late metals, and plane waves that fade out around 390 eV. r²SCAN's energies are single points at those structures, on a 6×6×5 mesh (interpolated from a coarser one) with that cutoff at 390 eV and a search for lower electronic and magnetic states, and are extrapolated from a smearing of 0.1 eV to none. PBEsol, RPBE and optB86b-vdW gave single points on the coarse mesh, with spin only where r²SCAN has moments and with those structures stretched to each one's own lattice, and take r²SCAN's correction for the mesh.", "search": "The potential found 24 forms and tried 82 paths between them. r²SCAN then made 21 relaxations, screened the saddles that could matter by single points, and made 15 climbing-image elastic bands, from bent starts. No saddle's vibrations were calculated. The search lets the guest push out a host atom that stays near, but adds no other defect to the ideal crystal. This is diffusion through the perfect lattice, while in a real film grain boundaries are often much faster.", "definitions": "The migration barrier is the highest saddle of the lowest path found on which the guest can travel without end, over the defect's lowest form. The highest saddle over the guest's own element is the solution energy plus the barrier. The guest comes from rhombohedral Sb. The host's formation energy takes its carbon from diamond. A relaxation volume is by how much the defect would swell the crystal at a fixed shape (which the bulk modulus also assumes), and directions are on the conventional cell's three axes.", "known_errors": "Interstitials' barriers in compounds haven't been checked against measurements. In tests, a final mesh 1.6 times as dense moved 9 barriers by 0.01 eV on average (0.4% of their size, and 0.03 eV at most), and 21 vacancies' formation energies by 0.03 eV on average (1.4% of their size, and 0.13 eV at most). Cells of twice the size moved 14 barriers by 0.09 eV on average (3.0% of their size, and 0.39 eV at most), and 12 vacancies' formation energies by 0.07 eV on average (2.3% of their size, and 0.29 eV at most). VASP in our DFT code's place moved 7 barriers by 0.01 eV on average (0.3% of their size, and 0.02 eV at most), and 4 vacancies' formation energies by 0.01 eV on average (0.3% of their size, and 0.02 eV at most). The search can miss a lower path or form. Of 53 routes that a test searched again, twice as hard and with other potentials, 4 ended with a saddle or a resting form over 0.1 eV lower, and 2 with one that much higher, by up to 23% of the barrier. ", "host": {"name": "V₂AlC", "structure": "layered MAX phase", "space_group": "P6_3/mmc (194)", "r²SCAN lattice constants, Å": [2.886, 2.886, 13.119], "r²SCAN bulk modulus, GPa": 185, "supercell": "128 sites, at least 11.54 Å from their images", "formation energy, eV per atom": {"r²SCAN": -0.62, "PBEsol": -0.58, "RPBE": -0.56, "optB86b-vdW": -0.57}}, "values": {"migration barrier, eV": {"r²SCAN": 1.55, "PBEsol": 1.55, "RPBE": 1.46, "optB86b-vdW": 1.52}, "solution energy, eV": {"r²SCAN": 4.49, "PBEsol": 4.17, "RPBE": 4.21, "optB86b-vdW": 4.1}, "highest saddle over the guest's own element, eV": {"r²SCAN": 6.04, "PBEsol": 5.72, "RPBE": 5.67, "optB86b-vdW": 5.62}, "directions": "That barrier is for travel within the (0 0 1) plane or any equivalent.", "migration barrier in all three dimensions (an upper bound), eV": {"r²SCAN": 7.66, "PBEsol": 7.6, "RPBE": 7.13, "optB86b-vdW": 7.43}, "with the guest never resting on a host atom's site": {"lowest such form over the lowest of all, eV": {"r²SCAN": 1.56, "PBEsol": 1.52, "RPBE": 1.44, "optB86b-vdW": 1.49}, "migration barrier from that form, eV": {"r²SCAN": 5.54, "PBEsol": 5.5, "RPBE": 5.18, "optB86b-vdW": 5.36}}, "agreement": "r²SCAN, PBEsol, RPBE and optB86b-vdW put the migration barrier from 1.46 to 1.55 eV, a spread of 6% of r²SCAN's value."}, "rates": {"about": "Each is log₁₀ of a rate in s⁻¹, as ν exp(−E/kT) with that functional's energy. ν is 2.1 THz, the frequency in a sine-shaped well of the limiting hop's r²SCAN height, length and mass. That leaves out the entropy and the number of equivalent hops, which can add two or more decades, and an error of 0.1 eV is 0.75 decades at 400 °C.", "one interstitial's passages over the highest saddle": {"100 °C": {"r²SCAN": -8.7, "PBEsol": -8.6, "RPBE": -7.4, "optB86b-vdW": -8.2}, "400 °C": {"r²SCAN": 0.7, "PBEsol": 0.7, "RPBE": 1.4, "optB86b-vdW": 0.9}, "800 °C": {"r²SCAN": 5.0, "PBEsol": 5.1, "RPBE": 5.5, "optB86b-vdW": 5.2}}}, "the lowest form, in r²SCAN": {"form": "The guest is on a site of Al, 0.02 Å from its centre. An atom of Al (3.2 Å from the guest) lies off the sites, 2.26 Å from an atom of Al.", "guest's nearest atoms' distances, Å": {"V": [2.71, 2.71, 2.75, 2.75, 2.75, 2.75], "Al": [2.96, 2.96, 3.01, 3.01, 3.22, 3.23, 3.25]}, "guest's moment, μB": 0.0, "relaxation volume, Å³": 20.9, "atoms around the guest (x y z from it, Å)": "V 0.00 -1.66 2.14; V 0.00 -1.66 -2.14; V -1.46 0.86 -2.16; V -1.46 0.86 2.16; V 1.46 0.86 2.16; V 1.46 0.86 -2.16; Al 1.46 2.57 0.00; Al -1.46 2.57 0.00; Al 3.01 0.03 0.00; Al -3.01 0.04 0.00; Al 0.00 -3.22 0.00; Al -2.12 -2.44 0.00; Al 2.14 -2.45 0.00"}, "the highest saddle, in r²SCAN": {"on a hop in which": "an atom of Al moves 3.16 Å, an atom of Al moves 3.14 Å, the guest moves 2.87 Å, an atom of Al moves 1.64 Å and an atom of Al moves 1.59 Å", "guest's nearest atoms' distances, Å": {"Al": [2.47, 2.47, 2.64, 2.81], "V": [2.55, 2.55, 2.92, 2.92, 2.92, 2.92]}, "guest's moment, μB": 0.0, "relaxation volume, Å³": 24.6, "atoms around the guest (x y z from it, Å)": "Al -2.46 0.21 0.00; Al 2.46 0.21 0.00; V 0.00 -1.15 -2.27; V 0.00 -1.15 2.27; Al 0.00 2.64 0.00; Al 0.00 -2.81 0.00; V 1.43 1.42 -2.12; V 1.43 1.42 2.12; V -1.43 1.42 -2.12; V -1.43 1.42 2.12; C 0.00 0.57 -3.29; C 0.00 0.57 3.29"}, "path": {"about": "Energies here are r²SCAN's with the quicker settings, over form A, which is the lowest with the final ones. These hops can be repeated without end, and each round advances the guest by 2.89 Å along [0 1 0] on average.", "forms": {"A": {"energy, eV": 0.0, "form": "The guest is on a site of Al, 0.02 Å from its centre. An atom of Al (3.2 Å from the guest) lies off the sites, 2.26 Å from an atom of Al."}}, "hops": [{"from": "A", "to": "A", "in which": "an atom of Al moves 2.1 Å, an atom of Al moves 1.6 Å and an atom of Al moves 1.57 Å", "top, eV": 0.88}, {"from": "A", "to": "A", "in which": "an atom of Al moves 3.16 Å, an atom of Al moves 3.14 Å, the guest moves 2.87 Å, an atom of Al moves 1.64 Å and an atom of Al moves 1.59 Å", "top, eV": 1.55}]}, "run_times": ["r²SCAN relaxation of the perfect supercell, in our DFT code (128 atoms): 65 s on 16 vCPUs (AMD EPYC).", "r²SCAN single points at the full cutoff, on the fine mesh with a search for lower electronic states, and on the coarse mesh, in our DFT code (128 atoms): 1,558 s on 16 vCPUs (AMD EPYC).", "single points in PBEsol, RPBE, optB86b-vdW, in our DFT code (128 atoms): 207 s on 8 vCPUs (AMD EPYC).", "relaxations of a reference crystal or molecule in each functional, in our DFT code, 10 runs (1 to 8 atoms): 4 to 56 s each on 8 vCPUs (AMD EPYC, Intel Xeon).", "a search for forms and paths with the learned potential PET-OMat-S 1.0, which only proposes structures (129 atoms): 2,306 s on 8 vCPUs (AMD EPYC).", "a stretch of the search for the lowest path, which is many r²SCAN relaxations and elastic bands, in our DFT code (129 atoms): 402 s on one H100.", "r²SCAN single points at the full cutoff, on the fine mesh with a search for lower electronic states, and on the coarse mesh, in our DFT code, 6 runs (129 atoms): 51 to 76 s each on one H100.", "single points in PBEsol, RPBE, optB86b-vdW, in our DFT code (129 atoms): 48 s on one H100."]}